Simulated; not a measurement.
{"series": "Thermal ALD from RuCp2 and O2 and then H2", "what_changes": "the film or its face", "about": "These values are gathered from the members' own records, and the series may have further members that aren't given here. A pair of members is compared in the methods that have both. The methods disagree on it if two put it in opposite orders, each by more than any stated margin, and it's otherwise too close to tell if one is within that margin. Signs are counted likewise. A percentage is null where the mean size is within the margin. Agreement between methods doesn't show that they're right.", "quantities": [{"quantity": "the lowest temperature at which the film grows, limited or not, in K", "methods_and_checks": ["Our own mean-field simulations of thermal ALD on one face of the film, every 25 °C from 50 to 650 °C, with rate constants from plane-wave DFT: rev-vdW-DF2's structures and vibrations, and each functional's single points. Doses are 10 Pa of the precursor for 2 s and 100 Pa of each co-reactant for 10 s. optB88-vdW is close kin to rev-vdW-DF2, and RPBE has no dispersion, which can give a molecule a false barrier to landing. The model has only the film's own surface and buries free carbon only where a quantity says so, so it can miss the decomposition that ends a real window. It assumes that by-products never return, so that an uphill cycle can run, that a dose of Si or B limits itself, and that just one layer of a compound film can react in a cycle, and mixes freely. It also assumes that H and a co-reactant's own species don't crowd the precursor's, though in DFT's layers they do. Many windows rest on that, so a note gives rev-vdW-DF2's value with shared crowding where it differs. Each cycle has its own list of steps, whose choice can change a carbon-bearing precursor's growth hundreds of times, and decide whether there is any. A full layer can jam, since a step's products need their whole size in it, which can give a false lack of growth. Growth counts as the film's where it's near its composition, the precursor doesn't go on depositing with its residues, and no one foreign solid stays favoured, with over one atom a nm² of its foreign elements on the face, through all the doses (in unlimited growth, the precursor's) of the last cycle, or of most of the last ones where they swing. One usually is after some dose, so a real film may be impure. Growth doesn't count as self-limited where a longer dose of the precursor, or of a co-reactant with Al or Zn, was found to raise the deposit steeply, to several layers. All four functionals put every checked deposition from a halide, a carbonyl or RuO4 too far uphill, by about half of its enthalpy's mean size, so a lack of growth, or etching, may be false even where they agree. This model missed our pass mark against published processes (70% of each outcome right, and temperatures within 50 K, better than guessing their median and 75% in order). So did an earlier version, whose cases guided its changes. It ran at its own doses, on flat faces, and is fitted to no case, but wasn't built blind to any. Growth counted, self-limited or not, at any temperature that the paper tried, unless one foreign solid stayed favoured. The figures are rev-vdW-DF2's. Its new cases are too few for a pass. Of 6 processes that grew the metal, it grew it in 3, but all of those are just old cases with one more dose. In 6 that grew an oxide or a nitride, it grew no metal, but nothing else either. For 7 precursors, its temperatures of decomposition were a mean 219 K from the published ones (42% of the absolute temperature; +162 K with its sign), or 120 K (23%; +40 K) if their carbon can become graphite, against 85 K for guessing their median. Many of the published ones are only upper bounds, and one is disputed. On the old cases, which are no test of the changes, it grew the metal in 19 of the 24 that did (RPBE in 4, and rev-vdW-DF2 in 2 if every adsorbate crowds every other), and wrongly in 3 of the 11 that didn't. It was off by 78 K (16%; +58 K) in 18 lowest reported temperatures of growth, against 47 K for guessing, and by 267 K (50%; +255 K) in 8 of decomposition, or 126 K (24%; +37 K) with graphite, against 86 K. Temperatures outside 50 to 650 °C count as those ends, and without graphite 9 of the 15 precursors didn't decompose below 650 °C. Most of the processes that grew the metal burn the ligands of Ru, Rh or Ir, and none confirms the model's growth from a chloride, or of a silicide or an aluminide. The model also missed our pass mark on published processes for Co, Cu, Ni, Pt, W and four nitrides, with no silicide or aluminide among them. They were listed beforehand, but the model was then changed after runs on closely related cycles, and a few weren't calculated. In rev-vdW-DF2 it grew the metal in 13 of 15 that did (7 if every adsorbate crowds every other, and 4 in RPBE), though two of those were only a Cu precursor's own decomposition. The count stayed at 13 until more of nitrogen's steps were added, which made it 14, but that came after these results had been seen, so the gain is no test. It grew the metal in just 2 of 12 more that had been set aside as poorer tests. It grew a conducting nitride in 2 of 10 that did, and only from 450 °C. Of 28 that gave an oxide, another nitride or nothing, it wrongly grew the conductor in 11 (4 with that crowding), and nothing in 14. With O₂ or O₃ as the only co-reactant, all 12 processes of Co, Cu, Ni and W really gave oxides, but it gave the metal in 7. It was off by a mean 122 K (23% of the absolute temperature; +89 K with its sign) in 11 lowest reported temperatures of growth, most of all on the nitrides, against 79 K for guessing their median. In 11 temperatures of decomposition, many only bounds and none on Cu or Ni, it was off by 264 K (51%; +264 K), or 135 K (26%; +84 K) with graphite, against 66 K. Those figures count as 650 °C the 2 that didn't grow below that, and the 7 that didn't decompose (1 with graphite)."], "members": [{"member": "Ru(0001)", "note": "None up to 923 K in RPBE. With shared crowding, 823 K. At 325 °C rev-vdW-DF2 favours solid C after RuCp2, by 0.77 eV an atom; and RuO2 after O2, by 0.66 eV an atom. The model keeps such atoms on top, for another dose to remove, so a real film may be less pure, or that solid. The precursor's carbon has no sink in the model's main runs, so any that stays shuts the face, and limits the growth by assumption. A lack of deposition by the precursor alone, or a window's upper end, is therefore no sign that it's stable. In the other limit, if its carbon can also become graphite with no barrier, which may be too easy, the precursor alone first goes on depositing at 375 °C in rev-vdW-DF2. Only bare C atoms and chains become graphite, so any other fragments can jam the face, and delay that by over 100 K. RuO2 leaves as fast as its vapour pressure in the model allows at 500 °C in RPBE. That rate is an upper bound, and the pressure can be several powers of ten off, so any etching, onset or end of growth there is unsure. Up to 400 °C the film is etched as RuO4 in only some functionals (350 to 400 °C in RPBE), so that may be their error.", "rev-vdW-DF2": 498.0, "r²SCAN+rVV10": 523.0, "optB88-vdW": 523.0}, {"member": "Ru(10-11)", "note": "None up to 923 K in RPBE. With shared crowding, 748 K. At 325 °C rev-vdW-DF2 favours solid C after RuCp2, by 0.75 eV an atom; and RuO2 after O2, by 0.66 eV an atom. The model keeps such atoms on top, for another dose to remove, so a real film may be less pure, or that solid. The precursor's carbon has no sink in the model's main runs, so any that stays shuts the face, and limits the growth by assumption. A lack of deposition by the precursor alone, or a window's upper end, is therefore no sign that it's stable. In the other limit, if its carbon can also become graphite with no barrier, which may be too easy, the precursor alone first goes on depositing at 325 °C in rev-vdW-DF2. Only bare C atoms and chains become graphite, so any other fragments can jam the face, and delay that by over 100 K. RuO3 leaves as fast as its vapour pressure in the model allows at 625 to 650 °C in r²SCAN+rVV10. That rate is an upper bound, and the pressure can be several powers of ten off, so any etching, onset or end of growth there is unsure. Up to 400 °C the film is etched as RuO4 in only some functionals (325 to 400 °C in RPBE), so that may be their error.", "rev-vdW-DF2": 448.0, "r²SCAN+rVV10": 473.0, "optB88-vdW": 448.0}, {"member": "Ru(10-15)", "note": "With shared crowding, 548 K. At 300 °C rev-vdW-DF2 favours solid C after RuCp2, by 0.67 eV an atom; and RuO2 after O2, by 0.68 eV an atom. The model keeps such atoms on top, for another dose to remove, so a real film may be less pure, or that solid. In the model all sites are alike, and each fragment and top has the best place that was found, so on this face every site can act as the step's edge, and the terraces have no paths of their own. As the precursor lands, a ligand already lets go of much of its hold on the metal, so its binding includes that, and its first barriers aren't those of the whole molecule. Whether a search finds such a form is partly chance, and can make similar precursors' binding differ by over 2 eV. The precursor's carbon has no sink in the model's main runs, so any that stays shuts the face, and limits the growth by assumption. A lack of deposition by the precursor alone, or a window's upper end, is therefore no sign that it's stable. In the other limit, if its carbon can also become graphite with no barrier, which may be too easy, the precursor alone first goes on depositing at 300 °C in rev-vdW-DF2. Only bare C atoms and chains become graphite, so any other fragments can jam the face, and delay that by over 100 K. RuO2 or RuO3 leaves as fast as its vapour pressure in the model allows at 550 to 650 °C in rev-vdW-DF2; 600 to 650 °C in r²SCAN+rVV10; 525 to 650 °C in optB88-vdW; 400 to 575 °C in RPBE. That rate is an upper bound, and the pressure can be several powers of ten off, so any etching, onset or end of growth there is unsure. Up to 400 °C the film is etched as RuO4 in only some functionals (250 to 400 °C in RPBE), so that may be their error.", "rev-vdW-DF2": 448.0, "r²SCAN+rVV10": 473.0, "optB88-vdW": 448.0, "RPBE": 448.0}], "agreement": {"margin": 25.0, "all methods but RPBE": {"on_each_member's_sign": {"agree": 3, "disagree": 0}, "on_each_pair's_order": {"agree": 2, "disagree": 0, "too_close_to_tell": 1}}, "all methods": {"on_each_member's_sign": {"agree": 3, "disagree": 0}, "on_each_pair's_order": {"agree": 2, "disagree": 0, "too_close_to_tell": 1}}, "r²SCAN+rVV10 against rev-vdW-DF2": {"on_each_member's_sign": {"agree": 3, "disagree": 0}, "on_each_pair's_order": {"agree": 2, "disagree": 0, "too_close_to_tell": 1}, "mean_difference": 25.0, "mean_absolute_difference_as_percent_of_the_mean_size": 5.4, "mean_absolute_difference_in_changes_between_members_as_percent_of_their_mean_size": 0.0}, "optB88-vdW against rev-vdW-DF2": {"on_each_member's_sign": {"agree": 3, "disagree": 0}, "on_each_pair's_order": {"agree": 2, "disagree": 0, "too_close_to_tell": 1}, "mean_difference": 8.33, "mean_absolute_difference_as_percent_of_the_mean_size": 1.8, "mean_absolute_difference_in_changes_between_members_as_percent_of_their_mean_size": 50.0}}}, {"quantity": "the lowest temperature at which one dose of the precursor by itself leaves a C atom a nm² in broken ligands, in K", "methods_and_checks": ["Our own mean-field simulations of thermal ALD on one face of the film, every 25 °C from 50 to 650 °C, with rate constants from plane-wave DFT: rev-vdW-DF2's structures and vibrations, and each functional's single points. Doses are 10 Pa of the precursor for 2 s and 100 Pa of each co-reactant for 10 s. optB88-vdW is close kin to rev-vdW-DF2, and RPBE has no dispersion, which can give a molecule a false barrier to landing. The model has only the film's own surface and buries free carbon only where a quantity says so, so it can miss the decomposition that ends a real window. It assumes that by-products never return, so that an uphill cycle can run, that a dose of Si or B limits itself, and that just one layer of a compound film can react in a cycle, and mixes freely. It also assumes that H and a co-reactant's own species don't crowd the precursor's, though in DFT's layers they do. Many windows rest on that, so a note gives rev-vdW-DF2's value with shared crowding where it differs. Each cycle has its own list of steps, whose choice can change a carbon-bearing precursor's growth hundreds of times, and decide whether there is any. A full layer can jam, since a step's products need their whole size in it, which can give a false lack of growth. Growth counts as the film's where it's near its composition, the precursor doesn't go on depositing with its residues, and no one foreign solid stays favoured, with over one atom a nm² of its foreign elements on the face, through all the doses (in unlimited growth, the precursor's) of the last cycle, or of most of the last ones where they swing. One usually is after some dose, so a real film may be impure. Growth doesn't count as self-limited where a longer dose of the precursor, or of a co-reactant with Al or Zn, was found to raise the deposit steeply, to several layers. All four functionals put every checked deposition from a halide, a carbonyl or RuO4 too far uphill, by about half of its enthalpy's mean size, so a lack of growth, or etching, may be false even where they agree. This model missed our pass mark against published processes (70% of each outcome right, and temperatures within 50 K, better than guessing their median and 75% in order). So did an earlier version, whose cases guided its changes. It ran at its own doses, on flat faces, and is fitted to no case, but wasn't built blind to any. Growth counted, self-limited or not, at any temperature that the paper tried, unless one foreign solid stayed favoured. The figures are rev-vdW-DF2's. Its new cases are too few for a pass. Of 6 processes that grew the metal, it grew it in 3, but all of those are just old cases with one more dose. In 6 that grew an oxide or a nitride, it grew no metal, but nothing else either. For 7 precursors, its temperatures of decomposition were a mean 219 K from the published ones (42% of the absolute temperature; +162 K with its sign), or 120 K (23%; +40 K) if their carbon can become graphite, against 85 K for guessing their median. Many of the published ones are only upper bounds, and one is disputed. On the old cases, which are no test of the changes, it grew the metal in 19 of the 24 that did (RPBE in 4, and rev-vdW-DF2 in 2 if every adsorbate crowds every other), and wrongly in 3 of the 11 that didn't. It was off by 78 K (16%; +58 K) in 18 lowest reported temperatures of growth, against 47 K for guessing, and by 267 K (50%; +255 K) in 8 of decomposition, or 126 K (24%; +37 K) with graphite, against 86 K. Temperatures outside 50 to 650 °C count as those ends, and without graphite 9 of the 15 precursors didn't decompose below 650 °C. Most of the processes that grew the metal burn the ligands of Ru, Rh or Ir, and none confirms the model's growth from a chloride, or of a silicide or an aluminide. The model also missed our pass mark on published processes for Co, Cu, Ni, Pt, W and four nitrides, with no silicide or aluminide among them. They were listed beforehand, but the model was then changed after runs on closely related cycles, and a few weren't calculated. In rev-vdW-DF2 it grew the metal in 13 of 15 that did (7 if every adsorbate crowds every other, and 4 in RPBE), though two of those were only a Cu precursor's own decomposition. The count stayed at 13 until more of nitrogen's steps were added, which made it 14, but that came after these results had been seen, so the gain is no test. It grew the metal in just 2 of 12 more that had been set aside as poorer tests. It grew a conducting nitride in 2 of 10 that did, and only from 450 °C. Of 28 that gave an oxide, another nitride or nothing, it wrongly grew the conductor in 11 (4 with that crowding), and nothing in 14. With O₂ or O₃ as the only co-reactant, all 12 processes of Co, Cu, Ni and W really gave oxides, but it gave the metal in 7. It was off by a mean 122 K (23% of the absolute temperature; +89 K with its sign) in 11 lowest reported temperatures of growth, most of all on the nitrides, against 79 K for guessing their median. In 11 temperatures of decomposition, many only bounds and none on Cu or Ni, it was off by 264 K (51%; +264 K), or 135 K (26%; +84 K) with graphite, against 66 K. Those figures count as 650 °C the 2 that didn't grow below that, and the 7 that didn't decompose (1 with graphite)."], "members": [{"member": "Ru(0001)", "note": "None up to 923 K in RPBE. Perhaps lower in rev-vdW-DF2, r²SCAN+rVV10 and optB88-vdW. The precursor's carbon has no sink in the model's main runs, so any that stays shuts the face, and limits the growth by assumption. A lack of deposition by the precursor alone, or a window's upper end, is therefore no sign that it's stable. In the other limit, if its carbon can also become graphite with no barrier, which may be too easy, the precursor alone first goes on depositing at 375 °C in rev-vdW-DF2. Only bare C atoms and chains become graphite, so any other fragments can jam the face, and delay that by over 100 K.", "rev-vdW-DF2": 323.0, "r²SCAN+rVV10": 323.0, "optB88-vdW": 323.0}, {"member": "Ru(10-11)", "note": "None up to 923 K in RPBE. Perhaps lower in rev-vdW-DF2, r²SCAN+rVV10 and optB88-vdW. The precursor's carbon has no sink in the model's main runs, so any that stays shuts the face, and limits the growth by assumption. A lack of deposition by the precursor alone, or a window's upper end, is therefore no sign that it's stable. In the other limit, if its carbon can also become graphite with no barrier, which may be too easy, the precursor alone first goes on depositing at 325 °C in rev-vdW-DF2. Only bare C atoms and chains become graphite, so any other fragments can jam the face, and delay that by over 100 K.", "rev-vdW-DF2": 323.0, "r²SCAN+rVV10": 323.0, "optB88-vdW": 323.0}, {"member": "Ru(10-15)", "note": "Perhaps lower in rev-vdW-DF2, r²SCAN+rVV10, optB88-vdW and RPBE. In the model all sites are alike, and each fragment and top has the best place that was found, so on this face every site can act as the step's edge, and the terraces have no paths of their own. As the precursor lands, a ligand already lets go of much of its hold on the metal, so its binding includes that, and its first barriers aren't those of the whole molecule. Whether a search finds such a form is partly chance, and can make similar precursors' binding differ by over 2 eV. The precursor's carbon has no sink in the model's main runs, so any that stays shuts the face, and limits the growth by assumption. A lack of deposition by the precursor alone, or a window's upper end, is therefore no sign that it's stable. In the other limit, if its carbon can also become graphite with no barrier, which may be too easy, the precursor alone first goes on depositing at 300 °C in rev-vdW-DF2. Only bare C atoms and chains become graphite, so any other fragments can jam the face, and delay that by over 100 K.", "rev-vdW-DF2": 323.0, "r²SCAN+rVV10": 323.0, "optB88-vdW": 323.0, "RPBE": 323.0}], "agreement": {"margin": 25.0, "all methods but RPBE": {"on_each_member's_sign": {"agree": 3, "disagree": 0}, "on_each_pair's_order": {"agree": 0, "disagree": 0, "too_close_to_tell": 3}}, "all methods": {"on_each_member's_sign": {"agree": 3, "disagree": 0}, "on_each_pair's_order": {"agree": 0, "disagree": 0, "too_close_to_tell": 3}}, "r²SCAN+rVV10 against rev-vdW-DF2": {"on_each_member's_sign": {"agree": 3, "disagree": 0}, "on_each_pair's_order": {"agree": 0, "disagree": 0, "too_close_to_tell": 3}, "mean_difference": 0.0, "mean_absolute_difference_as_percent_of_the_mean_size": 0.0, "mean_absolute_difference_in_changes_between_members_as_percent_of_their_mean_size": null}, "optB88-vdW against rev-vdW-DF2": {"on_each_member's_sign": {"agree": 3, "disagree": 0}, "on_each_pair's_order": {"agree": 0, "disagree": 0, "too_close_to_tell": 3}, "mean_difference": 0.0, "mean_absolute_difference_as_percent_of_the_mean_size": 0.0, "mean_absolute_difference_in_changes_between_members_as_percent_of_their_mean_size": null}}}, {"quantity": "the lowest temperature at which the precursor by itself goes on depositing if its carbon can also become graphite with no barrier, in K", "methods_and_checks": ["Our own mean-field simulations of thermal ALD on one face of the film, every 25 °C from 50 to 650 °C, with rate constants from plane-wave DFT: rev-vdW-DF2's structures and vibrations, and each functional's single points. Doses are 10 Pa of the precursor for 2 s and 100 Pa of each co-reactant for 10 s. optB88-vdW is close kin to rev-vdW-DF2, and RPBE has no dispersion, which can give a molecule a false barrier to landing. The model has only the film's own surface and buries free carbon only where a quantity says so, so it can miss the decomposition that ends a real window. It assumes that by-products never return, so that an uphill cycle can run, that a dose of Si or B limits itself, and that just one layer of a compound film can react in a cycle, and mixes freely. It also assumes that H and a co-reactant's own species don't crowd the precursor's, though in DFT's layers they do. Many windows rest on that, so a note gives rev-vdW-DF2's value with shared crowding where it differs. Each cycle has its own list of steps, whose choice can change a carbon-bearing precursor's growth hundreds of times, and decide whether there is any. A full layer can jam, since a step's products need their whole size in it, which can give a false lack of growth. Growth counts as the film's where it's near its composition, the precursor doesn't go on depositing with its residues, and no one foreign solid stays favoured, with over one atom a nm² of its foreign elements on the face, through all the doses (in unlimited growth, the precursor's) of the last cycle, or of most of the last ones where they swing. One usually is after some dose, so a real film may be impure. Growth doesn't count as self-limited where a longer dose of the precursor, or of a co-reactant with Al or Zn, was found to raise the deposit steeply, to several layers. All four functionals put every checked deposition from a halide, a carbonyl or RuO4 too far uphill, by about half of its enthalpy's mean size, so a lack of growth, or etching, may be false even where they agree. This model missed our pass mark against published processes (70% of each outcome right, and temperatures within 50 K, better than guessing their median and 75% in order). So did an earlier version, whose cases guided its changes. It ran at its own doses, on flat faces, and is fitted to no case, but wasn't built blind to any. Growth counted, self-limited or not, at any temperature that the paper tried, unless one foreign solid stayed favoured. The figures are rev-vdW-DF2's. Its new cases are too few for a pass. Of 6 processes that grew the metal, it grew it in 3, but all of those are just old cases with one more dose. In 6 that grew an oxide or a nitride, it grew no metal, but nothing else either. For 7 precursors, its temperatures of decomposition were a mean 219 K from the published ones (42% of the absolute temperature; +162 K with its sign), or 120 K (23%; +40 K) if their carbon can become graphite, against 85 K for guessing their median. Many of the published ones are only upper bounds, and one is disputed. On the old cases, which are no test of the changes, it grew the metal in 19 of the 24 that did (RPBE in 4, and rev-vdW-DF2 in 2 if every adsorbate crowds every other), and wrongly in 3 of the 11 that didn't. It was off by 78 K (16%; +58 K) in 18 lowest reported temperatures of growth, against 47 K for guessing, and by 267 K (50%; +255 K) in 8 of decomposition, or 126 K (24%; +37 K) with graphite, against 86 K. Temperatures outside 50 to 650 °C count as those ends, and without graphite 9 of the 15 precursors didn't decompose below 650 °C. Most of the processes that grew the metal burn the ligands of Ru, Rh or Ir, and none confirms the model's growth from a chloride, or of a silicide or an aluminide. The model also missed our pass mark on published processes for Co, Cu, Ni, Pt, W and four nitrides, with no silicide or aluminide among them. They were listed beforehand, but the model was then changed after runs on closely related cycles, and a few weren't calculated. In rev-vdW-DF2 it grew the metal in 13 of 15 that did (7 if every adsorbate crowds every other, and 4 in RPBE), though two of those were only a Cu precursor's own decomposition. The count stayed at 13 until more of nitrogen's steps were added, which made it 14, but that came after these results had been seen, so the gain is no test. It grew the metal in just 2 of 12 more that had been set aside as poorer tests. It grew a conducting nitride in 2 of 10 that did, and only from 450 °C. Of 28 that gave an oxide, another nitride or nothing, it wrongly grew the conductor in 11 (4 with that crowding), and nothing in 14. With O₂ or O₃ as the only co-reactant, all 12 processes of Co, Cu, Ni and W really gave oxides, but it gave the metal in 7. It was off by a mean 122 K (23% of the absolute temperature; +89 K with its sign) in 11 lowest reported temperatures of growth, most of all on the nitrides, against 79 K for guessing their median. In 11 temperatures of decomposition, many only bounds and none on Cu or Ni, it was off by 264 K (51%; +264 K), or 135 K (26%; +84 K) with graphite, against 66 K. Those figures count as 650 °C the 2 that didn't grow below that, and the 7 that didn't decompose (1 with graphite)."], "members": [{"member": "Ru(0001)", "note": "No temperature can be given in RPBE. With shared crowding, 623 K. The precursor's carbon has no sink in the model's main runs, so any that stays shuts the face, and limits the growth by assumption. A lack of deposition by the precursor alone, or a window's upper end, is therefore no sign that it's stable. In the other limit, if its carbon can also become graphite with no barrier, which may be too easy, the precursor alone first goes on depositing at 375 °C in rev-vdW-DF2. Only bare C atoms and chains become graphite, so any other fragments can jam the face, and delay that by over 100 K.", "rev-vdW-DF2": 648.0, "r²SCAN+rVV10": 673.0, "optB88-vdW": 623.0}, {"member": "Ru(10-11)", "note": "No temperature can be given in RPBE. The precursor's carbon has no sink in the model's main runs, so any that stays shuts the face, and limits the growth by assumption. A lack of deposition by the precursor alone, or a window's upper end, is therefore no sign that it's stable. In the other limit, if its carbon can also become graphite with no barrier, which may be too easy, the precursor alone first goes on depositing at 325 °C in rev-vdW-DF2. Only bare C atoms and chains become graphite, so any other fragments can jam the face, and delay that by over 100 K.", "rev-vdW-DF2": 598.0, "r²SCAN+rVV10": 623.0, "optB88-vdW": 598.0}, {"member": "Ru(10-15)", "note": "In the model all sites are alike, and each fragment and top has the best place that was found, so on this face every site can act as the step's edge, and the terraces have no paths of their own. As the precursor lands, a ligand already lets go of much of its hold on the metal, so its binding includes that, and its first barriers aren't those of the whole molecule. Whether a search finds such a form is partly chance, and can make similar precursors' binding differ by over 2 eV. The precursor's carbon has no sink in the model's main runs, so any that stays shuts the face, and limits the growth by assumption. A lack of deposition by the precursor alone, or a window's upper end, is therefore no sign that it's stable. In the other limit, if its carbon can also become graphite with no barrier, which may be too easy, the precursor alone first goes on depositing at 300 °C in rev-vdW-DF2. Only bare C atoms and chains become graphite, so any other fragments can jam the face, and delay that by over 100 K.", "rev-vdW-DF2": 573.0, "r²SCAN+rVV10": 623.0, "optB88-vdW": 573.0, "RPBE": 573.0}], "agreement": {"margin": 25.0, "all methods but RPBE": {"on_each_member's_sign": {"agree": 3, "disagree": 0}, "on_each_pair's_order": {"agree": 1, "disagree": 0, "too_close_to_tell": 2}}, "all methods": {"on_each_member's_sign": {"agree": 3, "disagree": 0}, "on_each_pair's_order": {"agree": 1, "disagree": 0, "too_close_to_tell": 2}}, "r²SCAN+rVV10 against rev-vdW-DF2": {"on_each_member's_sign": {"agree": 3, "disagree": 0}, "on_each_pair's_order": {"agree": 2, "disagree": 0, "too_close_to_tell": 1}, "mean_difference": 33.3, "mean_absolute_difference_as_percent_of_the_mean_size": 5.5, "mean_absolute_difference_in_changes_between_members_as_percent_of_their_mean_size": 33.3}, "optB88-vdW against rev-vdW-DF2": {"on_each_member's_sign": {"agree": 3, "disagree": 0}, "on_each_pair's_order": {"agree": 1, "disagree": 0, "too_close_to_tell": 2}, "mean_difference": -8.33, "mean_absolute_difference_as_percent_of_the_mean_size": 1.4, "mean_absolute_difference_in_changes_between_members_as_percent_of_their_mean_size": 33.3}}}, {"quantity": "the width of the film's window of self-limited growth up to 400 °C, in K (25 for each temperature in it)", "methods_and_checks": ["Our own mean-field simulations of thermal ALD on one face of the film, every 25 °C from 50 to 650 °C, with rate constants from plane-wave DFT: rev-vdW-DF2's structures and vibrations, and each functional's single points. Doses are 10 Pa of the precursor for 2 s and 100 Pa of each co-reactant for 10 s. optB88-vdW is close kin to rev-vdW-DF2, and RPBE has no dispersion, which can give a molecule a false barrier to landing. The model has only the film's own surface and buries free carbon only where a quantity says so, so it can miss the decomposition that ends a real window. It assumes that by-products never return, so that an uphill cycle can run, that a dose of Si or B limits itself, and that just one layer of a compound film can react in a cycle, and mixes freely. It also assumes that H and a co-reactant's own species don't crowd the precursor's, though in DFT's layers they do. Many windows rest on that, so a note gives rev-vdW-DF2's value with shared crowding where it differs. Each cycle has its own list of steps, whose choice can change a carbon-bearing precursor's growth hundreds of times, and decide whether there is any. A full layer can jam, since a step's products need their whole size in it, which can give a false lack of growth. Growth counts as the film's where it's near its composition, the precursor doesn't go on depositing with its residues, and no one foreign solid stays favoured, with over one atom a nm² of its foreign elements on the face, through all the doses (in unlimited growth, the precursor's) of the last cycle, or of most of the last ones where they swing. One usually is after some dose, so a real film may be impure. Growth doesn't count as self-limited where a longer dose of the precursor, or of a co-reactant with Al or Zn, was found to raise the deposit steeply, to several layers. All four functionals put every checked deposition from a halide, a carbonyl or RuO4 too far uphill, by about half of its enthalpy's mean size, so a lack of growth, or etching, may be false even where they agree. This model missed our pass mark against published processes (70% of each outcome right, and temperatures within 50 K, better than guessing their median and 75% in order). So did an earlier version, whose cases guided its changes. It ran at its own doses, on flat faces, and is fitted to no case, but wasn't built blind to any. Growth counted, self-limited or not, at any temperature that the paper tried, unless one foreign solid stayed favoured. The figures are rev-vdW-DF2's. Its new cases are too few for a pass. Of 6 processes that grew the metal, it grew it in 3, but all of those are just old cases with one more dose. In 6 that grew an oxide or a nitride, it grew no metal, but nothing else either. For 7 precursors, its temperatures of decomposition were a mean 219 K from the published ones (42% of the absolute temperature; +162 K with its sign), or 120 K (23%; +40 K) if their carbon can become graphite, against 85 K for guessing their median. Many of the published ones are only upper bounds, and one is disputed. On the old cases, which are no test of the changes, it grew the metal in 19 of the 24 that did (RPBE in 4, and rev-vdW-DF2 in 2 if every adsorbate crowds every other), and wrongly in 3 of the 11 that didn't. It was off by 78 K (16%; +58 K) in 18 lowest reported temperatures of growth, against 47 K for guessing, and by 267 K (50%; +255 K) in 8 of decomposition, or 126 K (24%; +37 K) with graphite, against 86 K. Temperatures outside 50 to 650 °C count as those ends, and without graphite 9 of the 15 precursors didn't decompose below 650 °C. Most of the processes that grew the metal burn the ligands of Ru, Rh or Ir, and none confirms the model's growth from a chloride, or of a silicide or an aluminide. The model also missed our pass mark on published processes for Co, Cu, Ni, Pt, W and four nitrides, with no silicide or aluminide among them. They were listed beforehand, but the model was then changed after runs on closely related cycles, and a few weren't calculated. In rev-vdW-DF2 it grew the metal in 13 of 15 that did (7 if every adsorbate crowds every other, and 4 in RPBE), though two of those were only a Cu precursor's own decomposition. The count stayed at 13 until more of nitrogen's steps were added, which made it 14, but that came after these results had been seen, so the gain is no test. It grew the metal in just 2 of 12 more that had been set aside as poorer tests. It grew a conducting nitride in 2 of 10 that did, and only from 450 °C. Of 28 that gave an oxide, another nitride or nothing, it wrongly grew the conductor in 11 (4 with that crowding), and nothing in 14. With O₂ or O₃ as the only co-reactant, all 12 processes of Co, Cu, Ni and W really gave oxides, but it gave the metal in 7. It was off by a mean 122 K (23% of the absolute temperature; +89 K with its sign) in 11 lowest reported temperatures of growth, most of all on the nitrides, against 79 K for guessing their median. In 11 temperatures of decomposition, many only bounds and none on Cu or Ni, it was off by 264 K (51%; +264 K), or 135 K (26%; +84 K) with graphite, against 66 K. Those figures count as 650 °C the 2 that didn't grow below that, and the 7 that didn't decompose (1 with graphite)."], "members": [{"member": "Ru(0001)", "note": "With shared crowding, 0 K. The precursor's own deposition leaves 150 K of rev-vdW-DF2's window if its carbon can also become graphite with no barrier. At 325 °C rev-vdW-DF2 favours solid C after RuCp2, by 0.77 eV an atom; and RuO2 after O2, by 0.66 eV an atom. The model keeps such atoms on top, for another dose to remove, so a real film may be less pure, or that solid. The precursor's carbon has no sink in the model's main runs, so any that stays shuts the face, and limits the growth by assumption. A lack of deposition by the precursor alone, or a window's upper end, is therefore no sign that it's stable. In the other limit, if its carbon can also become graphite with no barrier, which may be too easy, the precursor alone first goes on depositing at 375 °C in rev-vdW-DF2. Only bare C atoms and chains become graphite, so any other fragments can jam the face, and delay that by over 100 K. RuO2 leaves as fast as its vapour pressure in the model allows at 500 °C in RPBE. That rate is an upper bound, and the pressure can be several powers of ten off, so any etching, onset or end of growth there is unsure. Up to 400 °C the film is etched as RuO4 in only some functionals (350 to 400 °C in RPBE), so that may be their error.", "RPBE": 0.0}, {"member": "Ru(10-11)", "note": "With shared crowding, 0 K. The precursor's own deposition leaves 100 K of rev-vdW-DF2's window if its carbon can also become graphite with no barrier. At 325 °C rev-vdW-DF2 favours solid C after RuCp2, by 0.75 eV an atom; and RuO2 after O2, by 0.66 eV an atom. The model keeps such atoms on top, for another dose to remove, so a real film may be less pure, or that solid. The precursor's carbon has no sink in the model's main runs, so any that stays shuts the face, and limits the growth by assumption. A lack of deposition by the precursor alone, or a window's upper end, is therefore no sign that it's stable. In the other limit, if its carbon can also become graphite with no barrier, which may be too easy, the precursor alone first goes on depositing at 325 °C in rev-vdW-DF2. Only bare C atoms and chains become graphite, so any other fragments can jam the face, and delay that by over 100 K. RuO3 leaves as fast as its vapour pressure in the model allows at 625 to 650 °C in r²SCAN+rVV10. That rate is an upper bound, and the pressure can be several powers of ten off, so any etching, onset or end of growth there is unsure. Up to 400 °C the film is etched as RuO4 in only some functionals (325 to 400 °C in RPBE), so that may be their error.", "RPBE": 0.0}, {"member": "Ru(10-15)", "note": "With shared crowding, 150 K. The precursor's own deposition leaves 125 K of rev-vdW-DF2's window if its carbon can also become graphite with no barrier. At 300 °C rev-vdW-DF2 favours solid C after RuCp2, by 0.67 eV an atom; and RuO2 after O2, by 0.68 eV an atom. The model keeps such atoms on top, for another dose to remove, so a real film may be less pure, or that solid. In the model all sites are alike, and each fragment and top has the best place that was found, so on this face every site can act as the step's edge, and the terraces have no paths of their own. As the precursor lands, a ligand already lets go of much of its hold on the metal, so its binding includes that, and its first barriers aren't those of the whole molecule. Whether a search finds such a form is partly chance, and can make similar precursors' binding differ by over 2 eV. The precursor's carbon has no sink in the model's main runs, so any that stays shuts the face, and limits the growth by assumption. A lack of deposition by the precursor alone, or a window's upper end, is therefore no sign that it's stable. In the other limit, if its carbon can also become graphite with no barrier, which may be too easy, the precursor alone first goes on depositing at 300 °C in rev-vdW-DF2. Only bare C atoms and chains become graphite, so any other fragments can jam the face, and delay that by over 100 K. RuO2 or RuO3 leaves as fast as its vapour pressure in the model allows at 550 to 650 °C in rev-vdW-DF2; 600 to 650 °C in r²SCAN+rVV10; 525 to 650 °C in optB88-vdW; 400 to 575 °C in RPBE. That rate is an upper bound, and the pressure can be several powers of ten off, so any etching, onset or end of growth there is unsure. Up to 400 °C the film is etched as RuO4 in only some functionals (250 to 400 °C in RPBE), so that may be their error.", "rev-vdW-DF2": 250.0, "r²SCAN+rVV10": 225.0, "optB88-vdW": 250.0, "RPBE": 75.0}]}]}